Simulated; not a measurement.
{"series": "Adsorption of the hydrides of Si, P, S and Cl on chlorinated monoclinic HfO₂(-111), with 2.3 terminal Cl and 6.9 bridging Cl per nm², beyond DFT", "what_changes": "the element", "about": "These values are gathered from the members' own records, and the series may have further members that aren't given here. A pair of members is compared in the methods that have both. The methods disagree on it if two put it in opposite orders, each by more than any stated margin, and it's otherwise too close to tell if one is within that margin. Signs are counted likewise. A percentage is null where the mean size is within the margin. Agreement between methods doesn't show that they're right.", "quantities": [{"quantity": "adsorption energy, in eV", "methods_and_checks": ["Plane-wave PAW DFT, with one adsorbate in a periodic slab's cell. A learned potential proposed the poses, r²SCAN+rVV10 relaxed the best, and the other functionals took its lowest structure, which they relaxed again on metals and left as it was elsewhere, so another form may be lower in them. Each value is for the lowest structure found in which the adsorbate stays whole, counted from the clean slab and the free adsorbate, and is negative for binding. A member that reacted in every start, or in effect in its lowest structure, is missing. Reactions weren't searched for and no barrier was calculated, so a member with no remark on a lower product may be only metastable too. Members can also differ in their cell, as each one's coverage shows, and unlike surfaces in their slab's thickness and in how fully they're ended. The methods beyond DFT are single points on r²SCAN+rVV10's structures. The RPA takes the whole slab and PBEsol's orbitals, and rSE adds renormalised single excitations. A CCSD(T)-corrected value is RPA+rSE's on the slab, or failing that r²SCAN+rVV10's, plus CCSD(T)'s difference from it on a capped cluster."], "members": [{"member": "SiH4", "note": "0.8 per nm²; no bond to the surface; in r²SCAN+rVV10 its class is unchecked against measurements; in RPA+rSE its class is unchecked against measurements", "RPA+rSE": -0.19, "RPA": -0.15, "r²SCAN+rVV10": -0.18, "rev-vdW-DF2": -0.18, "RPBE-D3": -0.2, "HSE06-D3": -0.27, "ωB97M-V": -0.23}, {"member": "H2S", "note": "0.8 per nm²; no bond to the surface; in r²SCAN+rVV10 its class is unchecked against measurements; in RPA+rSE its class is unchecked against measurements", "RPA+rSE": -0.25, "RPA": -0.19, "r²SCAN+rVV10": -0.25, "rev-vdW-DF2": -0.23, "RPBE-D3": -0.24, "HSE06-D3": -0.32, "ωB97M-V": -0.27}, {"member": "HCl", "note": "0.8 per nm²; hydrogen-bonded; in r²SCAN+rVV10 its class is unchecked against measurements; in RPA+rSE its class is unchecked against measurements", "RPA+rSE": -0.26, "RPA": -0.2, "r²SCAN+rVV10": -0.28, "rev-vdW-DF2": -0.26, "RPBE-D3": -0.25, "HSE06-D3": -0.32, "ωB97M-V": -0.28}], "agreement": {"margin": 0.05, "all methods": {"on_each_member's_sign": {"agree": 3, "disagree": 0}, "on_each_pair's_order": {"agree": 0, "disagree": 0, "too_close_to_tell": 3}}, "RPA against RPA+rSE": {"on_each_member's_sign": {"agree": 3, "disagree": 0}, "on_each_pair's_order": {"agree": 0, "disagree": 0, "too_close_to_tell": 3}, "mean_difference": 0.0533, "mean_absolute_difference_as_percent_of_the_mean_size": 22.9, "mean_absolute_difference_in_changes_between_members_as_percent_of_their_mean_size": null}, "r²SCAN+rVV10 against RPA+rSE": {"on_each_member's_sign": {"agree": 3, "disagree": 0}, "on_each_pair's_order": {"agree": 2, "disagree": 0, "too_close_to_tell": 1}, "mean_difference": -0.00333, "mean_absolute_difference_as_percent_of_the_mean_size": 4.3, "mean_absolute_difference_in_changes_between_members_as_percent_of_their_mean_size": null}, "rev-vdW-DF2 against RPA+rSE": {"on_each_member's_sign": {"agree": 3, "disagree": 0}, "on_each_pair's_order": {"agree": 1, "disagree": 0, "too_close_to_tell": 2}, "mean_difference": 0.01, "mean_absolute_difference_as_percent_of_the_mean_size": 4.3, "mean_absolute_difference_in_changes_between_members_as_percent_of_their_mean_size": null}, "RPBE-D3 against RPA+rSE": {"on_each_member's_sign": {"agree": 3, "disagree": 0}, "on_each_pair's_order": {"agree": 0, "disagree": 0, "too_close_to_tell": 3}, "mean_difference": 0.00333, "mean_absolute_difference_as_percent_of_the_mean_size": 4.3, "mean_absolute_difference_in_changes_between_members_as_percent_of_their_mean_size": null}, "HSE06-D3 against RPA+rSE": {"on_each_member's_sign": {"agree": 3, "disagree": 0}, "on_each_pair's_order": {"agree": 0, "disagree": 0, "too_close_to_tell": 3}, "mean_difference": -0.07, "mean_absolute_difference_as_percent_of_the_mean_size": 30.0, "mean_absolute_difference_in_changes_between_members_as_percent_of_their_mean_size": null}, "ωB97M-V against RPA+rSE": {"on_each_member's_sign": {"agree": 3, "disagree": 0}, "on_each_pair's_order": {"agree": 0, "disagree": 0, "too_close_to_tell": 3}, "mean_difference": -0.0267, "mean_absolute_difference_as_percent_of_the_mean_size": 11.4, "mean_absolute_difference_in_changes_between_members_as_percent_of_their_mean_size": null}}}]}